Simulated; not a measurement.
{"reaction": "WOF4 + HBr → W(OH)BrF4", "what": "Addition in the gas: the H–Br bond of HBr adds across W=O, with Br going to W.", "about": "One reaction of two uncharged molecules in the gas. The first is a precursor for atomic layer or chemical vapour deposition, a fragment of one or the product of its earlier exchanges, and the other a co-reactant, etchant, by-product or radical that it may meet. Such reactions run where doses overlap, and are only analogues of those on a surface. The reaction was listed by rule, so the same pair may react faster in another way, and its molecules may never have been made. Each is taken as a monomer, though some, such as BH3 and many of Al's, dimerise. Formulas show which atoms are joined, and no multiple bonds.", "method": {"program": "PySCF 2.15.1, in Gaussian basis sets with density fitting. Elements beyond Kr have scalar-relativistic core potentials, and lighter ones no relativity.", "search": "The learned potential OrbMol-v2 searched each molecule's shapes, conformers and spins. It sought the path from random guesses with the bonds half made, and by drawing the free molecules together, and followed each saddle down on both sides. Isomers of one complex are taken to interconvert freely.", "structures": "The lowest few forms of each molecule and the lowest path's saddles were relaxed in ωB97X-D3(BJ), in def2-TZVP with def2-SVP on C and H. So were that path's intermediates, and the reactants' complex and the deepest one where the potential binds them by over 34 kJ/mol, in one whole spin. That functional also gave the harmonic vibrations (by finite differences), the dipoles, the Mayer bond orders and the Hirshfeld charges, whose free atoms are spherical, spin-restricted Hartree–Fock ones.", "energies": "Single points on those structures in def2-TZVPD, with no counterpoise correction. ωB97M-V is the main method, and each molecule has the spin that is lowest in it. Open shells are unrestricted, and so is a singlet saddle, pair's complex or molecule with a partly filled d shell, where ωB97X-D3(BJ) finds that lower. Those states were tested for stability only in that functional, from which the others start. The d⁰ molecules of Cr, Ru and Os were tested too, unless a doubt says otherwise, but are taken as open shells only where all four functionals prefer that by 8 kJ/mol or more, since exact exchange favours it. Other singlet molecules are restricted and untested. r²SCAN has no exact exchange, and usually puts barriers too low. Spin–orbit coupling is left out, but for the levels of free O, OH and halogen atoms, which are from separate first-order PBE0 runs in our DFT code.", "CCSD(T)": "On restricted Hartree–Fock orbitals with a frozen core, in def2-TZVPP, plus MP2's change on going to def2-QZVPP. It isn't extrapolated to a complete basis. Transition metals' outer s and p shells, and the d shells of Ga to Br and In to I, are correlated in these valence bases with no counterpoise correction, which overbinds their saddles and complexes (by up to 26 kJ/mol, or 39%, in a few tests in MP2).", "thermal_terms": "Ideal gases at 1 bar, of rigid rotors with unscaled harmonic vibrations, each in one conformer. The entropy of modes under about 100 cm⁻¹ is damped by Grimme's formula. All the methods share these terms.", "rates": "Transition-state theory from the free reactants over each saddle, with Eckart's tunnelling. That is in series with their meeting, as hard spheres 5 Å across, and with the products' parting, by detailed balance with such a meeting (or for a single product, with its falling apart at kT/h). They're forward rates, in the limit of high pressure, with any complex in a steady state. An error of 10 kJ/mol changes one eightfold at 300 °C. The shared entropies' error can be tenfold too, and isn't in the spread."}, "known_errors": ["Against measurements on small molecules, ωB97M-V missed three of our five marks. Its reaction enthalpies are off by 7 kJ/mol on average (8%) in 27 cases with no transition metal, which passed, and by 20 (24%) in 14 with one, which missed. Its 16 rates of abstraction are off threefold on average, which passed. Its 12 other rates are off twentyfold, and their changes between like cases by 106%, which missed. The worst are its only two of transition metals: Ti(NMe2)4 with NH3 is ten million times too slow, for no known reason, and Fe(CO)4 with H2, which changes spin, 20,000 times too fast. Its 20 activation energies are off by 7 kJ/mol (42%), which missed. In that order CCSD(T), which lacks that Ti case, is off by 6%, 16%, elevenfold, eightfold and 21%. Four more cases have no calculated rate. Nearly all the rates are of silanes and germanes, and none is of Mo, W, Ru, Rh or Ir, nor of an exchange between centres, a silylation, an addition to an oxo or a transfer of O.", "In 47 random cases with a rate, most of them small, a separate search from other random starts gave one over ten times higher in 1 (2%), by 300,000 times, and over ten times lower in 2.", "DFT refines only the potential's lowest saddle for a stage, unless that fails. "], "molecules": {"WOF4": {"spin": "singlet", "charges_e": ["W +1.01"], "dipole_D": 0.39, "symmetry_number": 4}, "HBr": {"spin": "singlet", "reacting_bonds": ["H–Br 1.42 Å, order 0.99"], "dipole_D": 0.95, "symmetry_number": 1}, "W(OH)BrF4": {"spin": "singlet", "reacting_bonds": ["W–Br 2.45 Å, order 1.09", "H–O 0.96 Å, order 0.92"], "charges_e": ["W +0.87"], "dipole_D": 3.47, "symmetry_number": 1}}, "the_parted_bond_in_the_product": "H–Br 3.24 Å, order 0.00", "reaction_enthalpy_at_298_K_kJ_mol": {"ωB97M-V": 6.0, "PW6B95-D3(BJ)": -2.0, "PBE0-D3(BJ)": -4.2, "r²SCAN-D4": -12.2, "CCSD(T)": 23.3, "range": "35.5 kJ/mol, 372% of their mean size", "signs": "differ"}, "of_which_zero_point_kJ_mol": 11.6, "reaction_entropy_at_298_K_J_mol_K": -126.4, "ωB97M-V_reaction_free_energy_at_1_bar_kJ_mol": {"100 °C": 53.4, "200 °C": 66.2, "300 °C": 78.9, "400 °C": 91.4}, "paths": [{"whole_spin": "singlet", "tries": 192, "path": "The lowest found. A lower one may exist.", "stages": [{"saddle_between": "the reactants' complex and the product, by descents in DFT", "imaginary_mode_cm-1": "1046i", "enthalpy_over_the_free_reactants_at_298_K_kJ_mol": {"ωB97M-V": 86.3, "PW6B95-D3(BJ)": 79.4, "PBE0-D3(BJ)": 71.4, "r²SCAN-D4": 61.7, "CCSD(T)": 89.9, "range": "28.2 kJ/mol, 36% of their mean size", "signs": "agree"}, "of_which_zero_point_kJ_mol": -0.5, "entropy_at_298_K_J_mol_K": -141.1, "parting": ["H–Br 1.61 Å, order 0.62"], "forming": ["W–Br 2.74 Å, order 0.55", "H–O 1.34 Å, order 0.30"], "charge_on_the_first_reactants_atoms_e": -0.09, "structure_Å": "W 0.00 0.00 0.00; F 1.39 0.60 1.02; F -0.21 1.30 -1.32; F 1.22 -0.76 -1.16; F -1.16 1.03 1.00; O -0.48 -1.51 0.73; Br -2.09 -1.04 -1.43; H -1.46 -1.78 -0.14"}]}], "rates": {"°C": [100, 200, 300, 400], "log10_rate_constant_cm3_per_molecule_and_s": {"ωB97M-V": [-25.5, -23.0, -21.2, -20.0], "PW6B95-D3(BJ)": [-24.6, -22.2, -20.6, -19.4], "PBE0-D3(BJ)": [-23.5, -21.3, -19.9, -18.8], "r²SCAN-D4": [-22.1, -20.2, -19.0, -18.0], "CCSD(T)": [-26.0, -23.3, -21.5, -20.2], "range": [3.9, 3.1, 2.5, 2.2]}, "ωB97M-V_log10_chance_per_collision": [-16.0, -13.4, -11.8, -10.5], "ωB97M-V_limited_at_300_°C_by": "a saddle", "ωB97M-V_tunnelling_factor_at_the_highest_saddle": [2.2, 1.6, 1.4, 1.3]}, "doubts": ["A single product has to lose its energy in collisions, so at a reactor's low pressure the rate can be far lower, or the product may fall apart in another way."], "run_times": ["search over shapes, conformers and spins, with the learned potential OrbMol-v2, 3 runs (2 to 8 atoms): 14 to 18 s each on 4 vCPUs (AMD EPYC, Intel Xeon).", "ωB97X-D3(BJ) relaxations and vibrations, and single points in four functionals, in PySCF, 2 runs (6 to 8 atoms): 185 to 1,415 s each on 8 vCPUs (AMD EPYC).", "ωB97X-D3(BJ) relaxations and vibrations, and single points in four functionals, in PySCF (2 atoms): 10 s on 4 vCPUs (AMD EPYC).", "search for a reaction's path, with the learned potential OrbMol-v2, 2 runs (8 atoms): 127 to 192 s each on 16 vCPUs (AMD EPYC, Intel Xeon).", "ωB97X-D3(BJ) saddle search and vibrations, and single points in four functionals, in PySCF (8 atoms): 1,683 s on 8 vCPUs (Intel Xeon).", "CCSD(T) in a triple-zeta basis, and MP2 in that and a quadruple-zeta one, in PySCF, 2 runs (8 atoms): 1,040 to 1,824 s each on 16 vCPUs (AMD EPYC).", "CCSD(T) in a triple-zeta basis, and MP2 in that and a quadruple-zeta one, in PySCF (6 atoms): 486 s on 8 vCPUs (AMD EPYC).", "CCSD(T) in a triple-zeta basis, and MP2 in that and a quadruple-zeta one, in PySCF (2 atoms): 6 s on 4 vCPUs (AMD EPYC)."]}